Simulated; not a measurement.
{"reaction": "TaF5 + HI → TaF4I + HF", "what": "Protolysis in the gas: the I of HI takes the place of F on Ta, and that leaves with its H.", "about": "One reaction of two uncharged molecules in the gas. The first is a precursor for atomic layer or chemical vapour deposition, a fragment of one or the product of its earlier exchanges, and the other a co-reactant, etchant, by-product or radical that it may meet. Such reactions run where doses overlap, and are only analogues of those on a surface. The reaction was listed by rule, so the same pair may react faster in another way, and its molecules may never have been made. Each is taken as a monomer, though some, such as BH3 and many of Al's, dimerise. Formulas show which atoms are joined, and no multiple bonds.", "method": {"program": "PySCF 2.15.1, in Gaussian basis sets with density fitting. Elements beyond Kr have scalar-relativistic core potentials, and lighter ones no relativity.", "search": "The learned potential OrbMol-v2 searched each molecule's shapes, conformers and spins. It sought the path from random guesses with the bonds half made, and by drawing the free molecules together, and followed each saddle down on both sides. Isomers of one complex are taken to interconvert freely.", "structures": "The lowest few forms of each molecule and the lowest path's saddles were relaxed in ωB97X-D3(BJ), in def2-TZVP with def2-SVP on C and H. So were that path's intermediates, and the reactants' complex and the deepest one where the potential binds them by over 34 kJ/mol, in one whole spin. That functional also gave the harmonic vibrations (by finite differences), the dipoles, the Mayer bond orders and the Hirshfeld charges, whose free atoms are spherical, spin-restricted Hartree–Fock ones.", "energies": "Single points on those structures in def2-TZVPD, with no counterpoise correction. ωB97M-V is the main method, and each molecule has the spin that is lowest in it. Open shells are unrestricted, and so is a singlet saddle, pair's complex or molecule with a partly filled d shell, where ωB97X-D3(BJ) finds that lower. Those states were tested for stability only in that functional, from which the others start. The d⁰ molecules of Cr, Ru and Os were tested too, unless a doubt says otherwise, but are taken as open shells only where all four functionals prefer that by 8 kJ/mol or more, since exact exchange favours it. Other singlet molecules are restricted and untested. r²SCAN has no exact exchange, and usually puts barriers too low. Spin–orbit coupling is left out, but for the levels of free O, OH and halogen atoms, which are from separate first-order PBE0 runs in our DFT code.", "CCSD(T)": "On restricted Hartree–Fock orbitals with a frozen core, in def2-TZVPP, plus MP2's change on going to def2-QZVPP. It isn't extrapolated to a complete basis. Transition metals' outer s and p shells, and the d shells of Ga to Br and In to I, are correlated in these valence bases with no counterpoise correction, which overbinds their saddles and complexes (by up to 26 kJ/mol, or 39%, in a few tests in MP2).", "thermal_terms": "Ideal gases at 1 bar, of rigid rotors with unscaled harmonic vibrations, each in one conformer. The entropy of modes under about 100 cm⁻¹ is damped by Grimme's formula. All the methods share these terms.", "rates": "Transition-state theory from the free reactants over each saddle, with Eckart's tunnelling. That is in series with their meeting, as hard spheres 5 Å across, and with the products' parting, by detailed balance with such a meeting (or for a single product, with its falling apart at kT/h). They're forward rates, in the limit of high pressure, with any complex in a steady state. An error of 10 kJ/mol changes one eightfold at 300 °C. The shared entropies' error can be tenfold too, and isn't in the spread."}, "known_errors": ["Against measurements on small molecules, ωB97M-V missed three of our five marks. Its reaction enthalpies are off by 7 kJ/mol on average (8%) in 27 cases with no transition metal, which passed, and by 20 (24%) in 14 with one, which missed. Its 16 rates of abstraction are off threefold on average, which passed. Its 12 other rates are off twentyfold, and their changes between like cases by 106%, which missed. The worst are its only two of transition metals: Ti(NMe2)4 with NH3 is ten million times too slow, for no known reason, and Fe(CO)4 with H2, which changes spin, 20,000 times too fast. Its 20 activation energies are off by 7 kJ/mol (42%), which missed. In that order CCSD(T), which lacks that Ti case, is off by 6%, 16%, elevenfold, eightfold and 21%. Four more cases have no calculated rate. Nearly all the rates are of silanes and germanes, and none is of Mo, W, Ru, Rh or Ir, nor of an exchange between centres, a silylation, an addition to an oxo or a transfer of O.", "In 47 random cases with a rate, most of them small, a separate search from other random starts gave one over ten times higher in 1 (2%), by 300,000 times, and over ten times lower in 2.", "DFT refines only the potential's lowest saddle for a stage, unless that fails. "], "molecules": {"TaF5": {"spin": "singlet", "reacting_bonds": ["Ta–F 1.85 Å, order 1.07"], "charges_e": ["Ta +1.04"], "dipole_D": 0.01, "symmetry_number": 6}, "HI": {"spin": "singlet", "reacting_bonds": ["H–I 1.61 Å, order 0.99"], "dipole_D": 0.51, "symmetry_number": 1}, "TaF4I": {"spin": "singlet", "reacting_bonds": ["Ta–I 2.60 Å, order 1.23"], "charges_e": ["Ta +0.86"], "dipole_D": 1.41, "symmetry_number": 2}, "HF": {"spin": "singlet", "reacting_bonds": ["H–F 0.93 Å, order 0.97"], "dipole_D": 1.9, "symmetry_number": 1}}, "reaction_enthalpy_at_298_K_kJ_mol": {"ωB97M-V": 53.8, "PW6B95-D3(BJ)": 43.9, "PBE0-D3(BJ)": 41.7, "r²SCAN-D4": 51.6, "CCSD(T)": 46.5, "range": "12.1 kJ/mol, 25% of their mean size", "signs": "agree"}, "of_which_zero_point_kJ_mol": 6.2, "reaction_entropy_at_298_K_J_mol_K": 4.5, "ωB97M-V_reaction_free_energy_at_1_bar_kJ_mol": {"100 °C": 52.3, "200 °C": 52.1, "300 °C": 51.9, "400 °C": 51.7}, "paths": [{"whole_spin": "singlet", "tries": 192, "path": "The lowest found. A lower one may exist.", "stages": [{"saddle_between": "the reactants' complex and the products' complex, by descents in DFT", "imaginary_mode_cm-1": "784i", "enthalpy_over_the_free_reactants_at_298_K_kJ_mol": {"ωB97M-V": 36.1, "PW6B95-D3(BJ)": 35.6, "PBE0-D3(BJ)": 29.2, "r²SCAN-D4": 24.3, "CCSD(T)": 34.1, "range": "11.8 kJ/mol, 37% of their mean size", "signs": "agree"}, "of_which_zero_point_kJ_mol": -0.2, "entropy_at_298_K_J_mol_K": -140.0, "parting": ["Ta–F 2.06 Å, order 0.59", "H–I 1.82 Å, order 0.60"], "forming": ["Ta–I 2.91 Å, order 0.55", "H–F 1.26 Å, order 0.32"], "charge_on_the_first_reactants_atoms_e": -0.11, "structure_Å": "Ta 0.00 0.00 0.00; F 0.71 0.73 1.78; F -0.59 1.75 -0.29; F 0.47 -1.68 0.68; F 1.58 0.23 -0.92; F -1.11 -0.71 -1.29; I -2.10 -0.08 2.01; H -0.41 0.53 2.31"}], "lowest_complexes_found": [{"what": "the products' complex", "enthalpy_over_the_free_reactants_at_298_K_kJ_mol": {"ωB97M-V": 17.0, "PW6B95-D3(BJ)": 14.4, "PBE0-D3(BJ)": 12.7, "r²SCAN-D4": 15.3, "range": "4.3 kJ/mol, 29% of their mean size", "signs": "agree"}, "entropy_at_298_K_J_mol_K": -125.4, "parting": ["Ta–F 2.34 Å, order 0.26", "H–I 2.54 Å, order 0.09"], "forming": ["Ta–I 2.73 Å, order 0.94", "H–F 0.95 Å, order 0.86"], "charge_on_the_first_reactants_atoms_e": -0.07}]}], "rates": {"°C": [100, 200, 300, 400], "log10_rate_constant_cm3_per_molecule_and_s": {"ωB97M-V": [-18.8, -17.6, -16.7, -16.1], "PW6B95-D3(BJ)": [-18.7, -17.5, -16.7, -16.1], "PBE0-D3(BJ)": [-17.8, -16.8, -16.1, -15.6], "r²SCAN-D4": [-17.2, -16.3, -15.7, -15.2], "CCSD(T)": [-18.5, -17.3, -16.5, -15.9], "range": [1.6, 1.3, 1.0, 0.9]}, "ωB97M-V_log10_chance_per_collision": [-9.2, -8.0, -7.2, -6.6], "ωB97M-V_limited_at_300_°C_by": "a saddle", "ωB97M-V_tunnelling_factor_at_the_highest_saddle": [1.0, 1.0, 1.0, 1.0]}, "run_times": ["search over shapes, conformers and spins, with the learned potential OrbMol-v2, 4 runs (2 to 6 atoms): 7 to 23 s each on 4 vCPUs (AMD EPYC, Intel Xeon).", "ωB97X-D3(BJ) relaxations and vibrations, and single points in four functionals, in PySCF, 2 runs (6 atoms): 149 to 387 s each on 8 vCPUs (AMD EPYC).", "ωB97X-D3(BJ) relaxations and vibrations, and single points in four functionals, in PySCF, 2 runs (2 atoms): 10 to 11 s each on 4 vCPUs (AMD EPYC).", "search for a reaction's path, with the learned potential OrbMol-v2, 2 runs (8 atoms): 152 to 239 s each on 16 vCPUs (AMD EPYC).", "ωB97X-D3(BJ) saddle search and vibrations, and single points in four functionals, in PySCF (8 atoms): 999 s on 8 vCPUs (AMD EPYC).", "ωB97X-D3(BJ) relaxation of a complex, its vibrations, and single points in four functionals, in PySCF (8 atoms): 434 s on 8 vCPUs (AMD EPYC).", "CCSD(T) in a triple-zeta basis, and MP2 in that and a quadruple-zeta one, in PySCF, 2 runs (6 to 8 atoms): 598 to 1,350 s each on 16 vCPUs (AMD EPYC, Intel Xeon).", "CCSD(T) in a triple-zeta basis, and MP2 in that and a quadruple-zeta one, in PySCF (6 atoms): 641 s on 8 vCPUs (AMD EPYC).", "CCSD(T) in a triple-zeta basis, and MP2 in that and a quadruple-zeta one, in PySCF, 2 runs (2 atoms): 4 to 5 s each on 4 vCPUs (AMD EPYC)."]}